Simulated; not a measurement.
{"title": "Electromigration barriers: the Cu vacancy in Cu3Al", "crystal": {"formula": "Cu3Al", "structure": "space group Pmmn", "space group": "Pmmn (59)", "r²SCAN conventional cell's edges in Å, and its angles": [4.187, 5.139, 4.477, 90.0, 90.0, 90.0]}, "method": "Plane-wave PAW DFT in our DFT code, in a periodic cell of 128 sites, at the perfect crystal's lattice at 0 K, with no spin–orbit coupling or zero-point energy. The learned potential PET-MAD proposed the starting structures, and gives none of the values. Structures and vibrations are r²SCAN's, without spin, with 0.25 eV of Gaussian smearing and k-points about 0.26 Å⁻¹ apart. Energies are single points on an interpolated mesh that is three times as fine, extrapolated from 0.15 eV of smearing to none, each with a search for lower electronic and magnetic states at 0.38 Å⁻¹. PBEsol and RPBE take those structures, scaled to their own volumes of the crystal. The smooth cutoff's middle is 450 eV in r²SCAN and 360 eV in the others. Each energy is corrected to zero pressure, by r²SCAN's stress and bulk modulus. The vibrations of form 2, the saddle of hop 1 and the saddle of hop 2 were run separately, in 33 minutes on an H100, and aren't among its listed runs.", "lab_check": "This method missed its lab check. The main method differed from the measured values of 12 energies of vacancies' formation and migration by 12% on average; 5 elements' activation energies of self-diffusion by 3% on average; 5 elements' diffusion coefficients at high temperatures by a factor of 6.9 on average (all too low); 7 tracers' activation energies in compounds by 27% on average (5 too high); and 4 tracers' diffusion coefficients in compounds by a factor of 110 on average (all too low). Those are in Al, Co, Cu, Mo, MoSi2, Ni2Si, Ni3Al, NiAl, TiAl and W, and we found no firm value for Ru, Rh or Ir. Only the compounds' tracers were outside our limits. Compounds were taken as exactly stoichiometric, though a slight excess of one element can move their energies by more than these misses.", "our_tests": "In r²SCAN, in five or six crystals of high symmetry, cells of over twice the size moved 24 single defects' formation energies by 2% on average (0.13 eV at most), and 10 vacancies' barriers by 2% (0.08 eV). One of those cells' 9 searches for an interstitial missed its lowest form, by 0.2 eV. Denser k-points moved such energies by under 1% on average, and prefactors by up to threefold. A second search, on another potential, repeated 20 of 20 defects' barriers, and VASP's single points differed on 13 by under 1% on average (0.04 eV at most). A search can still miss a lower form or route. ", "about": "As this defect travels it carries 1 Cu atom the other way. A migration barrier is the highest saddle of the lowest route found on which the defect advances without end, over the lowest form that has the same atoms, which needn't lie on that route. How much it carries depends on its number too, so the activation energy adds its formation energy, with atoms taken from or given to the bulk. That is an effective energy at 300 °C, with the chemical potentials that the bulk's single defects set at the exact composition. Rates are from classical harmonic transition-state theory, with the forms in equilibrium with each other, and are poor for barriers under about 0.15 eV. All methods use r²SCAN's vibrations of all the free atoms, in which any mode under 1.0 THz counts as that, but for a saddle's unstable one. Diffusion is that of a walk on the listed hops. A hop with no prefactor of its own takes that of r²SCAN's limiting one, and a form with no vibrations of its own takes the entropy of r²SCAN's lowest. The walk's count of parallel paths can be threefold off. The temperatures stand for a working chip, an accelerated test and the hottest step in making its wiring, at zero pressure. The current's force isn't calculated here. Lengths are in Å, volumes in Å³, charges in e and moments in μB. Bader charges are rough, and are left out where the program found their basins unstable.", "search": {"about": "The potential tried hops of near atoms of either element into an empty site, and of two in a chain where one alone fell back. The defect had to stay within about 5 Å across, with at most three further misplaced atoms or empty sites. It sought no saddle over 7 eV. r²SCAN screened the likely hops by single points, and refined the lowest routes by climbing-image elastic bands.", "on the potential": {"forms": 53, "elastic bands": 175}, "in r²SCAN": {"single points": 56, "relaxations": 2, "elastic bands": 6}}, "effective formation energy of its lowest form, eV": {"r²SCAN": 0.99, "PBEsol": 1.03, "RPBE": 0.88, "spread": "0.15 eV, or 15% of their mean size"}, "supercell": [[8.3747, 0.0, 8.9542], [8.3747, 0.0, -8.9542], [8.3747, 10.2772, 0.0]], "perfect crystal, in r²SCAN": {"Al": {"mean Bader charge": 1.69, "mean Bader volume": 6.9}, "Cu": {"mean Bader charge": -0.56, "mean Bader volume": 13.73}}, "forms, with energies over each method's lowest": [{"form": 1, "energy, eV": {"r²SCAN": 0.0, "PBEsol": 0.0, "RPBE": 0.0}, "in r²SCAN": {"parts": [{"part": "Cu vacancy", "site's multiplicity and symmetry": "2, mm2", "neighbours": {"Al": "2 at 2.48, 2 at 2.51", "Cu": "2 at 2.55, 4 at 2.57, 2 at 2.62"}, "neighbours in the perfect cell": {"Cu": "6 at 2.57, 2 at 2.59", "Al": "4 at 2.57"}, "neighbours' mean Bader charges": {"Al": 1.64, "Cu": -0.62}}], "structure": {"elements, in order": "Al32Cu95", "positions": [[8.3744, 0.0889, -5.9892], [10.4235, 2.5692, -7.4111], [4.1855, 0.0006, -1.501], [6.2816, 2.5695, -2.9747], [4.1918, 0.0007, 2.9744], [6.2756, 2.5696, 1.5013], [12.5637, 0.0006, -1.501], [14.6581, 2.5695, -2.9796], [12.5666, 5.1382, -5.9797], [14.6523, 7.7172, -7.4534], [8.3747, -0.0008, -1.489], [10.4676, 2.5693, -2.975], [8.3746, -0.0088, 2.9738], [10.4736, 2.5695, 1.5013], [8.3746, -0.008, 7.4301], [10.4657, 2.5695, 5.9745], [8.3746, 5.139, -1.4895], [10.4701, 7.7063, -2.9751], [8.3747, 5.1475, 2.9737], [10.4715, 7.7172, 1.5008], [16.7492, 5.1466, -1.5237], [18.8447, 7.7096, -2.975], [12.5575, 0.0007, 2.9746], [14.7007, 2.5691, 1.5435], [12.5637, 5.138, -1.5009], [14.6538, 7.7095, -2.9749], [12.5576, 5.1378, 2.9746], [14.6524, 7.6985, 1.5009], [12.5603, 5.1382, 7.453], [14.6538, 7.7065, 5.979], [16.7495, 5.0496, 2.9653], [18.8462, 7.6984, 1.5009], [2.0784, 0.0268, 1.5048], [16.7495, 1.2899, 0.7004], [16.7493, 3.8482, 0.7009], [10.4681, 1.2861, -5.1937], [10.469, 3.8521, -5.1933], [4.186, 2.5694, -1.4898], [6.283, 0.0026, -2.9829], [12.5537, 1.289, 5.2152], [12.5536, 3.8498, 5.2151], [6.2828, 1.2801, -0.734], [6.2828, 3.8587, -0.734], [12.5514, 2.5694, -5.9651], [6.2836, -0.0053, 1.4862], [4.1832, 1.2952, 0.7326], [4.1831, 3.8436, 0.7326], [6.2802, 1.2788, 3.7385], [14.6548, 3.86, -5.2155], [12.563, 2.5693, -1.4901], [6.2836, -0.0051, 5.9603], [12.5701, 1.289, -3.7392], [12.5701, 3.8499, -3.7391], [14.6563, 1.2844, -0.7335], [14.6563, 3.854, -0.7331], [12.562, 7.708, -5.9658], [6.2836, 5.1441, 1.4863], [20.9283, 6.4223, 0.737], [20.9449, 8.9937, 0.7372], [14.6575, 6.4267, -5.2144], [14.6638, 9.0087, -5.2107], [8.3747, 2.5692, -1.4852], [10.4661, 0.0027, -2.9831], [8.3744, 1.3042, -3.75], [8.3749, 3.8328, -3.7506], [10.4664, 1.28, -0.734], [10.4665, 3.8586, -0.734], [8.3747, 2.5694, 2.9849], [10.4658, -0.0054, 1.4863], [8.3746, 1.2889, 0.7402], [8.3747, 3.8498, 0.7399], [10.4691, 1.2788, 3.7385], [10.469, 3.8601, 3.7386], [16.7492, 2.5694, -1.5047], [10.4655, -0.0052, 5.9603], [8.3746, 1.2869, 5.2008], [8.3746, 3.8522, 5.2009], [2.0929, 1.2843, -0.7338], [18.8422, 3.8543, -0.7335], [8.3746, 7.7025, -1.495], [10.4661, 5.1359, -2.9832], [16.7492, 6.4071, 5.2012], [16.7493, 8.9705, 5.2003], [10.4716, 6.4215, -0.7311], [10.463, 9.0041, -0.7275], [16.7492, 7.7307, -5.9753], [10.4658, 5.1441, 1.4863], [8.3746, 6.4387, 0.7321], [8.3745, 8.9959, 0.735], [10.4665, 6.4267, 3.7396], [18.8345, 9.0089, -5.2109], [16.7492, 7.713, -1.4946], [10.4655, 5.144, 5.9606], [16.7493, 6.4456, -3.7538], [16.7492, 9.0087, -3.7529], [18.8378, 6.4118, -0.7273], [18.8464, 8.9943, -0.731], [12.5724, 2.5693, 2.9891], [14.6707, 0.0267, 1.5048], [12.5663, 1.2952, 0.7327], [12.5664, 3.8432, 0.7328], [6.2807, 1.2865, -5.1928], [14.656, 3.8519, 3.7615], [12.562, 7.7079, -1.4876], [14.6584, 5.1439, -2.9935], [12.5574, 6.4262, -3.7462], [12.5665, 8.9897, -3.7462], [14.6607, 6.4117, -0.7273], [14.6522, 8.9943, -0.7309], [12.5619, 7.7079, 2.9882], [14.671, 5.1112, 1.5051], [12.5702, 6.4221, 0.7372], [12.5537, 8.9936, 0.7371], [14.6638, 6.4072, 3.7433], [14.6574, 8.9894, 3.7395], [20.9366, 7.708, -1.4878], [14.6578, 5.1361, 5.9709], [12.5666, 6.4261, 5.2078], [12.5573, 8.9898, 5.2078], [6.2776, 6.4216, -0.7311], [23.0354, 9.0041, -0.7275], [16.7494, 7.6849, 2.9789], [18.8279, 5.1112, 1.5052], [16.7493, 6.4196, 0.7355], [16.7494, 8.9769, 0.7324], [10.46, 6.4072, -5.2107], [18.8412, 8.9893, 3.7396]]}}}, {"form": 2, "energy, eV": {"r²SCAN": 0.06, "PBEsol": 0.05, "RPBE": 0.04}, "in r²SCAN": {"parts": [{"part": "Cu vacancy", "site's multiplicity and symmetry": "4, m.."}], "its vibrations' entropy over form 1's, with thermal expansion, in k": 0.3, "its share of these defects at 300 °C": 0.45}}], "hops, with energies likewise": [{"hop": 1, "from form": 1, "to form": 2, "moves": ["Cu goes 2.52 Å along about ⟨01-2⟩, from Cu's site to Cu's site"], "saddle, eV": {"r²SCAN": 0.75, "PBEsol": 0.7, "RPBE": 0.62}, "r²SCAN Vineyard prefactor from form 1, THz": 4.9}, {"hop": 2, "from form": 2, "to form": 2, "moves": ["Cu goes 2.54 Å along about ⟨010⟩, from Cu's site to Cu's site"], "saddle, eV": {"r²SCAN": 0.8, "PBEsol": 0.76, "RPBE": 0.63}, "r²SCAN Vineyard prefactor from form 1, THz": 5.5}, {"hop": 3, "from form": 2, "to form": 2, "moves": ["Cu goes 2.58 Å along about ⟨010⟩, from Cu's site to Cu's site"], "saddle, eV": {"r²SCAN": 0.9, "PBEsol": 0.85, "RPBE": 0.71}, "r²SCAN Vineyard prefactor from form 1, THz": 7.4}, {"hop": 4, "from form": 2, "to form": 2, "moves": ["Cu goes 2.55 Å, from Cu's site to Cu's site"], "saddle, eV": {"r²SCAN": 0.93, "PBEsol": 0.9, "RPBE": 0.74}, "r²SCAN Vineyard prefactor from form 1, THz": 6.4}, {"hop": 5, "from form": 2, "to form": 1, "moves": ["Cu goes 2.57 Å, from Cu's site to Cu's site"], "saddle, eV": {"r²SCAN": 0.93, "PBEsol": 0.91, "RPBE": 0.74}, "r²SCAN Vineyard prefactor from form 1, THz": 5.7}, {"hop": 6, "from form": 2, "to form": 1, "moves": ["Cu goes 2.64 Å along about ⟨012⟩, from Cu's site to Cu's site"], "saddle, eV": {"r²SCAN": 0.95, "PBEsol": 0.97, "RPBE": 0.75}, "r²SCAN Vineyard prefactor from form 1, THz": 5.1}], "directions": {"along a": {"the hops in one period of r²SCAN's route, each in some orientation and sense": [5, 5], "limiting hop": {"r²SCAN": 5, "PBEsol": 4, "RPBE": 4}, "migration barrier, eV": {"r²SCAN": 0.93, "PBEsol": 0.9, "RPBE": 0.74, "spread": "0.19 eV, or 22% of their mean size"}, "activation energy, with its formation, eV": {"r²SCAN": 1.92, "PBEsol": 1.92, "RPBE": 1.62, "spread": "0.31 eV, or 17% of their mean size"}, "r²SCAN migration volume": 2.4, "rates": {"r²SCAN unstable mode, i THz": 2.9, "r²SCAN Vineyard prefactor from form 1, in the fixed cell, THz": 5.7, "prefactor with thermal expansion, as used, THz": 19.0, "prefactor in a method with another limiting hop or lowest form, from r²SCAN's vibrations of those, with thermal expansion, as used, THz": {"PBEsol": 20.0, "RPBE": 20.0}, "log10 of the passages over one such saddle each way, per second, over the number of defects in the lowest form": {"100 °C": {"r²SCAN": 0.7, "PBEsol": 1.2, "RPBE": 3.3, "spread": 2.6}, "300 °C": {"r²SCAN": 5.1, "PBEsol": 5.4, "RPBE": 6.8, "spread": 1.7}, "400 °C": {"r²SCAN": 6.3, "PBEsol": 6.6, "RPBE": 7.8, "spread": 1.5}}}, "log10 of the defect's own diffusion coefficient at 300 °C, in cm²/s": {"r²SCAN": -9.7, "PBEsol": -9.5, "RPBE": -8.2}, "limiting saddle, in r²SCAN": {"moving atoms": [{"element": "Cu", "off the straight line": 0.02, "neighbours": {"Cu": "2 at 2.37, 1 at 2.74, 1 at 2.79, 1 at 2.84", "Al": "2 at 2.38, 1 at 2.76"}, "Bader charge": -0.57, "Bader volume": 16.3}], "structure": {"elements, in order": "Al32Cu95", "positions": [[8.3008, -0.0833, -5.8708], [10.5482, 2.677, -7.4663], [4.2059, 0.0033, -1.5079], [6.2932, 2.5659, -2.9877], [4.1713, -0.0024, 2.9461], [6.2841, 2.5588, 1.5074], [12.5482, 0.0103, -1.5128], [14.6532, 2.5617, -2.9641], [12.5586, 5.1284, -5.9824], [14.6199, 7.6797, -7.4299], [8.3764, 0.0026, -1.4959], [10.4662, 2.5719, -2.9892], [8.3712, -0.0069, 2.9893], [10.4742, 2.5745, 1.4986], [8.3821, 0.0174, 7.5592], [10.479, 2.6068, 5.9399], [8.3774, 5.1371, -1.5094], [10.4638, 7.7204, -2.9604], [8.3671, 5.1198, 2.9827], [10.4509, 7.7869, 1.5135], [16.7487, 5.1329, -1.4929], [18.8448, 7.705, -2.962], [12.5617, -0.002, 2.9705], [14.6679, 2.5502, 1.4794], [12.563, 5.1501, -1.4922], [14.6407, 7.695, -2.9577], [12.5736, 5.1454, 2.9677], [14.6622, 7.705, 1.5065], [12.5744, 5.1597, 7.4308], [14.6563, 7.698, 5.9773], [16.7561, 5.1152, 2.9602], [18.8368, 7.722, 1.502], [8.4017, 2.4875, -6.0498], [1.0354, 0.619, 1.0981], [16.7629, 3.8274, 0.723], [10.4459, 1.259, -5.2935], [10.4673, 3.8638, -5.2046], [4.2234, 2.5978, -1.5128], [6.2876, -0.0002, -2.9973], [12.5611, 1.2915, 5.2067], [12.5828, 3.8627, 5.1907], [6.2889, 1.282, -0.7341], [6.2981, 3.8648, -0.7388], [12.5732, 2.552, -5.971], [6.2718, 0.0025, 1.494], [4.1608, 1.284, 0.7226], [4.2196, 3.8651, 0.7096], [6.293, 1.2641, 3.7636], [14.6474, 3.8418, -5.2027], [12.5465, 2.5818, -1.4957], [6.287, -0.0037, 5.9835], [12.5494, 1.29, -3.7606], [12.5581, 3.8536, -3.7437], [14.6502, 1.2799, -0.7332], [14.6648, 3.8416, -0.7279], [12.543, 7.7007, -5.9645], [6.2772, 5.1217, 1.5002], [20.9335, 6.4333, 0.7236], [20.9327, 8.992, 0.7312], [14.6481, 6.3986, -5.1914], [14.6182, 8.9671, -5.1951], [8.3854, 2.5722, -1.4922], [10.4558, 0.0089, -3.0133], [8.3772, 1.2919, -3.7403], [8.3837, 3.8349, -3.7652], [10.4693, 1.2852, -0.7373], [10.4673, 3.8782, -0.7279], [8.3802, 2.5588, 3.0044], [10.4699, 0.0076, 1.4905], [8.3757, 1.29, 0.7418], [8.3802, 3.8342, 0.7363], [10.4648, 1.2786, 3.7393], [10.4711, 3.8749, 3.7388], [16.7612, 2.5573, -1.4551], [10.4656, 0.0043, 5.9668], [8.3839, 1.2826, 5.2529], [8.3672, 3.848, 5.2097], [2.169, 1.3654, -0.8453], [18.8573, 3.8946, -0.7477], [8.3769, 7.7004, -1.4975], [10.4683, 5.1463, -2.9729], [16.7524, 6.4205, 5.1972], [16.751, 8.9912, 5.2407], [10.4601, 6.4529, -0.7126], [10.4534, 9.0789, -0.6625], [16.7413, 7.6745, -5.9521], [10.4704, 5.1543, 1.5013], [8.3698, 6.368, 0.7417], [8.2934, 8.8352, 0.7339], [10.4643, 6.4279, 3.7358], [18.834, 8.9918, -5.1917], [16.7477, 7.7025, -1.4823], [10.4711, 5.151, 5.9587], [16.7464, 6.4135, -3.7318], [16.7395, 8.9552, -3.7088], [18.8451, 6.4332, -0.7358], [18.8395, 9.0083, -0.7358], [12.5557, 2.5755, 2.9852], [14.6977, -0.0011, 1.4801], [12.5743, 1.2867, 0.7305], [12.5584, 3.8566, 0.7352], [6.2729, 1.277, -5.2284], [14.6827, 3.8393, 3.7156], [12.5405, 7.7257, -1.4739], [14.6533, 5.1276, -2.973], [12.5536, 6.4298, -3.7362], [12.5507, 8.9875, -3.7378], [14.6468, 6.4189, -0.723], [14.6654, 8.9979, -0.736], [12.5453, 7.7345, 2.9698], [14.6663, 5.1307, 1.4785], [12.5501, 6.4415, 0.7396], [12.5709, 8.9947, 0.7292], [14.6545, 6.4118, 3.7331], [14.6624, 8.9907, 3.7536], [20.9373, 7.7182, -1.4956], [14.6673, 5.1337, 5.9516], [12.5618, 6.4428, 5.1907], [12.5635, 8.9971, 5.2042], [6.2879, 6.4243, -0.7279], [23.0106, 9.0008, -0.7367], [16.752, 7.7003, 2.9935], [18.8442, 5.177, 1.4831], [16.7504, 6.4422, 0.7315], [16.7462, 8.999, 0.7401], [10.467, 6.4195, -5.2026], [18.8336, 8.9978, 3.7501]]}}}, "along b": {"the hops in one period of r²SCAN's route, each in some orientation and sense": [3, 2], "limiting hop": {"r²SCAN": 3, "PBEsol": 3, "RPBE": 3}, "migration barrier, eV": {"r²SCAN": 0.9, "PBEsol": 0.85, "RPBE": 0.71, "spread": "0.18 eV, or 22% of their mean size"}, "form 1 isn't on this route, whose barrier from its own lowest form is, in eV": {"r²SCAN": 0.84, "PBEsol": 0.81, "RPBE": 0.68}, "activation energy, with its formation, eV": {"r²SCAN": 1.89, "PBEsol": 1.88, "RPBE": 1.59, "spread": "0.30 eV, or 17% of their mean size"}, "r²SCAN migration volume": 2.2, "rates": {"r²SCAN unstable mode, i THz": 2.6, "r²SCAN Vineyard prefactor from form 1, in the fixed cell, THz": 7.4, "prefactor with thermal expansion, as used, THz": 23.0, "log10 of the passages over one such saddle each way, per second, over the number of defects in the lowest form": {"100 °C": {"r²SCAN": 1.3, "PBEsol": 1.9, "RPBE": 3.7, "spread": 2.4}, "300 °C": {"r²SCAN": 5.5, "PBEsol": 5.9, "RPBE": 7.1, "spread": 1.6}, "400 °C": {"r²SCAN": 6.7, "PBEsol": 7.0, "RPBE": 8.0, "spread": 1.3}}}, "log10 of the defect's own diffusion coefficient at 300 °C, in cm²/s": {"r²SCAN": -9.2, "PBEsol": -8.9, "RPBE": -7.7}, "limiting saddle, in r²SCAN": {"moving atoms": [{"element": "Cu", "off the straight line": 0.2, "neighbours": {"Al": "1 at 2.31, 1 at 2.47", "Cu": "2 at 2.40, 4 at 2.69"}, "Bader charge": -0.51, "Bader volume": 15.8}], "structure": {"elements, in order": "Al32Cu95", "positions": [[8.3747, 0.0, -5.9394], [10.423, 2.5342, -7.4627], [4.1763, 0.0, -1.4977], [6.2795, 2.5755, -2.9672], [4.2133, 0.0, 3.0034], [6.2775, 2.5747, 1.4953], [12.5731, 0.0, -1.4977], [14.6666, 2.5578, -2.96], [12.562, 5.1386, -5.978], [14.7009, 7.7429, -7.4627], [8.3747, 0.0, -1.4959], [10.4698, 2.5755, -2.9672], [8.3747, 0.0, 2.9447], [10.4718, 2.5747, 1.4953], [8.3747, 0.0, 7.1839], [10.4574, 2.5579, 5.9942], [8.3747, 5.1573, -1.4849], [10.4574, 7.7194, -2.96], [8.3747, 5.1459, 2.973], [10.423, 7.7429, 1.4914], [16.7493, 5.1198, -1.4849], [18.8445, 7.7017, -2.9672], [12.5361, 0.0, 3.0034], [14.701, 2.5343, 1.4915], [12.562, 5.1386, -1.4934], [14.6541, 7.7017, -2.9672], [12.562, 5.1386, 2.9762], [14.6522, 7.7025, 1.4953], [12.562, 5.1386, 7.4607], [14.6666, 7.7194, 5.9942], [16.7493, 5.1313, 2.973], [18.8465, 7.7025, 1.4953], [8.3747, 2.5765, -5.9447], [2.169, 0.0, 1.5645], [16.7493, 3.835, 0.74], [10.4657, 1.2896, -5.1998], [10.4677, 3.8597, -5.2064], [4.1728, 2.5626, -1.481], [6.2814, 0.0, -2.987], [12.5675, 1.3014, 5.2154], [12.5588, 3.8491, 5.2143], [6.2746, 1.2833, -0.7372], [6.2782, 3.8701, -0.7301], [12.5515, 2.5716, -5.9741], [6.2744, 0.0, 1.4785], [4.1821, 1.2965, 0.7322], [4.1843, 3.8513, 0.7401], [6.2789, 1.2912, 3.7244], [14.6588, 3.8609, -5.2074], [12.5765, 2.5626, -1.481], [6.2451, 0.0, 5.9188], [12.5564, 1.3014, -3.7388], [12.5652, 3.8491, -3.7398], [14.717, 1.2427, -0.6995], [14.6638, 3.83, -0.719], [12.5724, 7.7056, -5.9741], [6.2886, 5.1517, 1.49], [20.9396, 6.4259, 0.7401], [20.9419, 8.9807, 0.7322], [14.6563, 6.4175, -5.2065], [14.6583, 8.9876, -5.1998], [8.3747, 2.5754, -1.4873], [10.4679, 0.0, -2.987], [8.3747, 1.2947, -3.7299], [8.3747, 3.8588, -3.7178], [10.4747, 1.2833, -0.7372], [10.4712, 3.8702, -0.7301], [8.3747, 2.5809, 2.9645], [10.475, 0.0, 1.4786], [8.3747, 1.2886, 0.7234], [8.3747, 3.8389, 0.733], [10.4705, 1.2912, 3.7244], [10.4652, 3.861, 3.7467], [16.7493, 2.5561, -1.4614], [10.5043, 0.0, 5.9189], [8.3747, 1.3231, 5.1369], [8.3747, 3.86, 5.2042], [2.0324, 1.2426, -0.6996], [18.8349, 3.83, -0.719], [8.3747, 7.7211, -1.4614], [10.468, 5.1478, -2.9762], [16.7493, 6.4172, 5.2042], [16.7493, 8.9541, 5.1369], [10.4602, 6.4472, -0.719], [10.407, 9.0346, -0.6996], [16.7493, 7.7008, -5.9447], [10.4608, 5.1518, 1.49], [8.3747, 6.4422, 0.74], [8.3747, 10.2772, 0.5413], [10.4677, 6.4175, 3.7477], [18.8404, 8.9876, -5.1998], [16.7493, 7.7018, -1.4873], [10.468, 5.1294, 5.9779], [16.7493, 6.4184, -3.7178], [16.7493, 8.9825, -3.7299], [18.8458, 6.407, -0.7301], [18.8494, 8.9939, -0.7372], [12.5724, 2.5717, 2.98], [14.5803, 0.0, 1.5645], [12.5672, 1.2965, 0.7322], [12.565, 3.8513, 0.7401], [6.2836, 1.2896, -5.1998], [14.6563, 3.8598, 3.7477], [12.5475, 7.7146, -1.481], [14.656, 5.1294, -2.9762], [12.5588, 6.4281, -3.7398], [12.5676, 8.9759, -3.7387], [14.6528, 6.407, -0.7301], [14.6493, 8.9939, -0.7372], [12.5515, 7.7056, 2.98], [14.6632, 5.1255, 1.4901], [12.559, 6.4259, 0.7401], [12.5567, 8.9807, 0.7322], [14.6588, 6.4163, 3.7467], [14.6535, 8.986, 3.7244], [20.9512, 7.7146, -1.481], [14.656, 5.1478, 5.9779], [12.5652, 6.4281, 5.2144], [12.5565, 8.9758, 5.2154], [6.2891, 6.4472, -0.719], [23.0916, 9.0346, -0.6995], [16.7493, 7.6963, 2.9645], [18.8354, 5.1255, 1.4901], [16.7493, 6.4383, 0.733], [16.7493, 8.9886, 0.7234], [10.4652, 6.4162, -5.2074], [18.8451, 8.986, 3.7244]]}}}, "along c": {"the hops in one period of r²SCAN's route, each in some orientation and sense": [6, 1], "limiting hop": {"r²SCAN": 6, "PBEsol": 6, "RPBE": 6}, "migration barrier, eV": {"r²SCAN": 0.95, "PBEsol": 0.97, "RPBE": 0.75, "spread": "0.22 eV, or 25% of their mean size"}, "activation energy, with its formation, eV": {"r²SCAN": 1.95, "PBEsol": 1.99, "RPBE": 1.62, "spread": "0.37 eV, or 20% of their mean size"}, "r²SCAN migration volume": 2.6, "rates": {"r²SCAN unstable mode, i THz": 2.6, "r²SCAN Vineyard prefactor from form 1, in the fixed cell, THz": 5.1, "prefactor with thermal expansion, as used, THz": 19.0, "log10 of the passages over one such saddle each way, per second, over the number of defects in the lowest form": {"100 °C": {"r²SCAN": 0.4, "PBEsol": 0.2, "RPBE": 3.2, "spread": 3.0}, "300 °C": {"r²SCAN": 4.9, "PBEsol": 4.8, "RPBE": 6.7, "spread": 1.9}, "400 °C": {"r²SCAN": 6.1, "PBEsol": 6.0, "RPBE": 7.7, "spread": 1.7}}}, "log10 of the defect's own diffusion coefficient at 300 °C, in cm²/s": {"r²SCAN": -9.8, "PBEsol": -9.9, "RPBE": -8.1}, "limiting saddle, in r²SCAN": {"moving atoms": [{"element": "Cu", "off the straight line": 0.19, "neighbours": {"Al": "1 at 2.30, 2 at 2.40", "Cu": "1 at 2.44, 2 at 2.68, 2 at 2.72"}, "Bader charge": -0.83, "Bader volume": 17.2}], "structure": {"elements, in order": "Al32Cu95", "positions": [[8.3747, -0.212, -5.8434], [10.5622, 2.644, -7.4869], [4.1926, 0.0134, -1.5122], [6.289, 2.5633, -2.9968], [4.1761, 0.0076, 2.9696], [6.2839, 2.5713, 1.501], [12.5567, 0.0134, -1.5122], [14.6548, 2.5631, -2.9705], [12.5643, 5.1356, -5.9864], [14.6606, 7.7356, -7.4453], [8.3746, -0.0018, -1.4889], [10.4603, 2.5633, -2.9968], [8.3747, -0.0084, 2.9803], [10.4653, 2.5714, 1.501], [8.3747, 0.0049, 7.4875], [10.4691, 2.5631, 5.9837], [8.3747, 5.1468, -1.5001], [10.4628, 7.7019, -2.9698], [8.3747, 5.1081, 2.9789], [10.4633, 7.7356, 1.5088], [16.7493, 5.1419, -1.5066], [18.8584, 7.6923, -2.9583], [12.5732, 0.0076, 2.9697], [14.5617, 2.644, 1.4673], [12.5532, 5.158, -1.5104], [14.6402, 7.6923, -2.9583], [12.5597, 5.1356, 2.9677], [14.6512, 7.7205, 1.497], [12.5707, 5.158, 7.4437], [14.6612, 7.7019, 5.9844], [16.7493, 5.0697, 2.9481], [18.8474, 7.7205, 1.497], [8.3746, 1.7678, -7.0224], [2.0184, 0.0654, 1.4967], [16.7493, 3.8759, 0.6972], [10.4011, 1.3043, -5.2629], [10.4658, 3.862, -5.2136], [4.1971, 2.5797, -1.4985], [6.2954, -0.0001, -3.0129], [12.5749, 1.2911, 5.1981], [12.5585, 3.853, 5.2128], [6.2867, 1.2842, -0.7446], [6.2938, 3.8634, -0.7464], [12.5716, 2.5693, -5.9605], [6.2817, 0.0046, 1.49], [4.1949, 1.2957, 0.7212], [4.2264, 3.8787, 0.7158], [6.2834, 1.2721, 3.7515], [14.6542, 3.851, -5.208], [12.5522, 2.5796, -1.4984], [6.285, -0.0052, 5.9718], [12.5491, 1.2911, -3.756], [12.5655, 3.853, -3.7412], [14.6673, 1.2922, -0.727], [14.6442, 3.868, -0.7513], [12.5556, 7.7077, -5.9717], [6.2911, 5.1507, 1.4903], [20.9453, 6.4489, 0.7328], [20.9556, 9.0145, 0.7392], [14.6529, 6.4035, -5.2046], [14.6247, 8.9667, -5.1877], [8.3746, 2.5703, -1.4964], [10.4539, -0.0001, -3.0129], [8.3747, 1.282, -3.7484], [8.3747, 3.8298, -3.7654], [10.4626, 1.2842, -0.7446], [10.4554, 3.8633, -0.7463], [8.3746, 2.554, 2.9949], [10.4676, 0.0046, 1.49], [8.3746, 1.2884, 0.7371], [8.3746, 3.8391, 0.7322], [10.4659, 1.2721, 3.7515], [10.4697, 3.851, 3.7461], [16.7493, 2.5622, -1.4576], [10.4643, -0.0052, 5.9718], [8.3747, 1.2826, 5.2305], [8.3746, 3.8414, 5.2066], [2.082, 1.2923, -0.727], [18.8544, 3.868, -0.7513], [8.3747, 7.7114, -1.4858], [10.4602, 5.1323, -2.9927], [16.7493, 6.4088, 5.1915], [16.7493, 8.977, 5.2142], [10.4633, 6.4279, -0.7275], [10.4572, 9.0207, -0.7165], [16.7493, 7.6294, -5.963], [10.4582, 5.1507, 1.4903], [8.3746, 6.4132, 0.7314], [8.3747, 8.9871, 0.746], [10.471, 6.4036, 3.7495], [18.874, 8.9667, -5.1878], [16.7493, 7.7054, -1.4824], [10.4686, 5.1339, 5.9679], [16.7493, 6.4041, -3.7315], [16.7493, 8.9312, -3.6904], [18.8479, 6.4227, -0.7274], [18.8498, 9.0054, -0.7352], [12.5523, 2.5693, 2.9937], [14.7308, 0.0653, 1.4967], [12.5544, 1.2957, 0.7212], [12.5228, 3.8786, 0.7158], [6.3482, 1.3043, -5.2629], [14.6582, 3.862, 3.7405], [12.5473, 7.7252, -1.4825], [14.6554, 5.1339, -2.9862], [12.552, 6.4288, -3.7522], [12.5512, 8.9892, -3.7411], [14.6507, 6.4227, -0.7274], [14.6488, 9.0055, -0.7352], [12.5683, 7.7077, 2.9825], [14.6549, 5.159, 1.4885], [12.5533, 6.4489, 0.7328], [12.543, 9.0145, 0.7392], [14.6655, 6.4132, 3.7387], [14.6597, 8.9927, 3.7432], [20.9513, 7.7252, -1.4826], [14.6638, 5.1323, 5.9614], [12.572, 6.4288, 5.2019], [12.5728, 8.9892, 5.213], [6.286, 6.4279, -0.7275], [23.0414, 9.0206, -0.7165], [16.7493, 7.6963, 2.9805], [18.8437, 5.159, 1.4885], [16.7493, 6.4423, 0.7337], [16.7493, 8.988, 0.7336], [10.4585, 6.4132, -5.2154], [18.8389, 8.9927, 3.7432]]}}}}, "for reference, copper's vacancy, calculated alike": {"migration barrier, eV": {"r²SCAN": 0.81, "PBEsol": 0.82, "RPBE": 0.69}, "activation energy, with its formation, eV": {"r²SCAN": 1.96, "PBEsol": 2.07, "RPBE": 1.68}}, "run_times": ["r²SCAN relaxation of the crystal, and its stresses in each functional, in our DFT code (8 atoms): 138 s on 16 vCPUs (AMD EPYC).", "r²SCAN relaxation in our DFT code (128 atoms): 7 s on one H200.", "r²SCAN single point, with a search for lower electronic states, in our DFT code (128 atoms): 22 s on one H200.", "PBEsol single point, with a search for lower electronic states, in our DFT code (128 atoms): 14 s on one H200.", "RPBE single point, with a search for lower electronic states, in our DFT code (128 atoms): 14 s on one H200.", "r²SCAN vibrations in our DFT code, 2 runs (128 atoms): 21 s each on one H200.", "search for forms and paths on a learned potential (127 atoms): 1,237 s on 16 vCPUs (Intel Xeon).", "r²SCAN single points on proposed structures in our DFT code, 10 runs (127 atoms): 92 to 1,603 s each on 16 vCPUs (AMD EPYC, Intel Xeon).", "r²SCAN relaxation in our DFT code (127 atoms): 75 s on 16 vCPUs (AMD EPYC).", "r²SCAN relaxation in our DFT code (127 atoms): 14 s on one H100.", "r²SCAN climbing-image elastic band in our DFT code, 6 runs (127 atoms): 27 to 34 s each on one H100.", "r²SCAN single point, with a search for lower electronic states, in our DFT code, 8 runs (127 atoms): 25 to 27 s each on one H100.", "PBEsol single point, with a search for lower electronic states, in our DFT code, 8 runs (127 atoms): 15 to 20 s each on one H100.", "RPBE single point, with a search for lower electronic states, in our DFT code, 8 runs (127 atoms): 16 to 23 s each on one H100.", "r²SCAN vibrations, for some of the atoms, in our DFT code, 22 runs (127 atoms): 121 to 178 s each on one H100.", "r²SCAN vibrations, for some of the atoms, in our DFT code (127 atoms): 3,640 s on 16 vCPUs (AMD EPYC)."]}